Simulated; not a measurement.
{"property": "wetting of a surface by a metal: the energies of its first pseudomorphic layers", "metal": "Ir", "substrate": "bare TiN(100)", "series": ["Whole layers on bare TiN(100), by the metal", "Whole layers of Ir, by the substrate"], "slab": "The slab was cut from the bulk crystal, with 8 atomic layers. The lowest 2 are held at the bulk's places. Its cell has 16 atoms. ", "method": "Plane-wave PAW DFT, with a dipole correction, a 16×16 k-mesh shifted off Γ and 0.15 eV of Gaussian smearing, from which the energies are extrapolated to none. r²SCAN+rVV10 (cutoff 570 eV) chose the structures. PBEsol (510 eV), rev-vdW-DF2 (510 eV) and RPBE (510 eV) relaxed those again wherever they give a value, with no wider search. All are on r²SCAN+rVV10's lattice. In the DFT code each final energy had a search for lower electronic states with collinear spins, which doesn't try every magnetic order. There is no spin–orbit, zero-point or thermal term, and no vibrations were calculated. The free atom is in each method's lowest state, which needn't be the real atom's.", "search": "Each layer has one atom in the face's smallest cell. It was relaxed from several symmetric places on each of the lowest stacks so far. Each method then relaxed the best again from a shifted start with no symmetry, while the other places may be saddles. The face's smallest cell allows nothing with a longer period, such as a slightly denser or looser layer, a dislocation, a ripple, or an alloy or antiferromagnetic order within a layer, any of which could lie lower. The clean face is unreconstructed too, which favours wetting where the real one reconstructs.", "definitions": "A layer's energy is the best stack's with it less the best without it, for each atom, over the unstrained bulk metal. If the first is negative, a whole layer is lower than large islands on this bare surface, so the metal wets it in equilibrium. If it's positive, this pseudomorphic layer alone doesn't wet.", "known_errors": "This method missed our own mark against measurements. In r²SCAN+rVV10 the first layer's sign gave the observed growth in 29 of 35 pairs, and wrongly said 'wets' in 1 and 'does not wet' in 5, while guessing that metals alone are wetted gets 29. Most of the latter misses are cobalt's. Real growth needn't be in equilibrium, and no nitride or carbide was among those pairs. On twelve of their own faces, metals' layers, which should be zero, were within 0.04 eV of it (about 1% of their cohesive energies). The smallest cell can hold a layer that isn't stable. ", "layers'_energies_over_the_bulk_metal_eV": {"layer 1": {"r²SCAN+rVV10": 1.64, "PBEsol": 1.71, "rev-vdW-DF2": 1.56, "RPBE": 1.55}, "layer 2": {"r²SCAN+rVV10": 0.52, "PBEsol": 0.4, "rev-vdW-DF2": 0.36, "RPBE": 0.31}, "layer 3": {"r²SCAN+rVV10": 0.27, "PBEsol": 0.3, "rev-vdW-DF2": 0.22, "RPBE": 0.14}}, "agreement_on_the_sign": {"layer 1": "all 4 methods agree", "layer 2": "all 4 methods agree", "layer 3": "all 4 methods agree"}, "first_layer's_change_of_the_surface_energy_J_per_m2": {"r²SCAN+rVV10": 2.95, "PBEsol": 3.07, "rev-vdW-DF2": 2.8, "RPBE": 2.79}, "first_layer's_binding_against_free_atoms_eV": {"r²SCAN+rVV10": 5.93, "PBEsol": 6.67, "rev-vdW-DF2": 6.15, "RPBE": 4.98}, "free_atom's_unpaired_electrons": {"r²SCAN+rVV10": 3.0, "PBEsol": 3.0, "rev-vdW-DF2": 3.0, "RPBE": 3.0}, "bulk_metal_cohesive_energy_eV": {"r²SCAN+rVV10": 7.58, "PBEsol": 8.38, "rev-vdW-DF2": 7.71, "RPBE": 6.53}, "in_r²SCAN+rVV10": {"surface_cell_ang": [[2.485, -1.657], [1.657, 2.485]], "bulk_metal": "fcc, with a = 3.834 Å", "principal_strains_of_the_layers_percent": {"against its own fcc (100)": [10.2, 10.2], "against bcc (100) at the same volume per atom": [-1.8, -1.8]}, "clean_slab": {"work_function_eV": 2.85}, "with 1 layer": {"neighbours_beneath_from_the_first_layer_up": ["1 N at 1.95 Å, and straight above N at a depth of 1.95 Å"], "top_layer's_other_places_over_this_one_eV": {"1 Ti at 2.21 Å, and straight above Ti at a depth of 2.21 Å": 0.39, "2 Ti at 2.48 Å": 0.63}, "bader_charges_from_the_first_layer_up_e": [-0.3], "Hirshfeld_moments_from_the_first_layer_up_muB": [0.0], "top_layer's_d_band_centre_within_-10_to_8_eV_of_the_Fermi_level_eV": -1.9, "work_function_eV": 4.78, "atoms_ang": ["Ti 0.000 0.000 2.000", "N 2.071 0.414 2.000", "N 0.000 0.000 4.112", "Ti 2.071 0.414 4.112", "Ti 0.000 0.000 6.236", "N 2.071 0.414 6.227", "N 0.000 0.000 8.341", "Ti 2.071 0.414 8.343", "Ti 0.000 0.000 10.463", "N 2.071 0.415 10.450", "N -0.001 0.000 12.576", "Ti 2.070 0.415 12.549", "Ti -0.001 0.000 14.647", "N 2.070 0.415 14.714", "Ti 2.071 0.415 16.918", "N 0.000 0.000 16.697", "Ir -0.001 0.000 18.651"]}, "with 2 layers": {"neighbours_beneath_from_the_first_layer_up": ["1 N at 2.01 Å, and straight above N at a depth of 2.01 Å", "4 Ir at 2.66 Å, and straight above Ti at a depth of 3.56 Å"], "bader_charges_from_the_first_layer_up_e": [-0.1, -0.06], "Hirshfeld_moments_from_the_first_layer_up_muB": [0.47, 0.98], "top_layer's_d_band_centre_within_-10_to_8_eV_of_the_Fermi_level_eV": -1.91, "work_function_eV": 5.57, "atoms_ang": ["Ti 0.000 0.000 2.000", "N 2.071 0.414 2.000", "N 0.000 0.000 4.112", "Ti 2.071 0.414 4.112", "Ti 0.000 0.000 6.238", "N 2.071 0.414 6.227", "N 0.000 0.000 8.340", "Ti 2.071 0.414 8.343", "Ti 0.000 0.000 10.455", "N 2.071 0.414 10.454", "N 0.000 0.000 12.564", "Ti 2.071 0.414 12.558", "Ti -0.001 0.000 14.636", "N 2.071 0.414 14.712", "Ti 2.070 0.414 16.817", "N -0.001 0.000 16.745", "Ir -0.001 0.001 18.759", "Ir 2.070 0.415 20.378"]}, "with 3 layers": {"neighbours_beneath_from_the_first_layer_up": ["1 N at 2.02 Å, and straight above N at a depth of 2.02 Å", "4 Ir at 2.82 Å, and straight above Ti at a depth of 3.75 Å", "4 Ir at 2.61 Å, and straight above Ir at a depth of 3.40 Å"], "bader_charges_from_the_first_layer_up_e": [-0.24, 0.07, -0.05], "Hirshfeld_moments_from_the_first_layer_up_muB": [0.0, 0.0, 0.0], "top_layer's_d_band_centre_within_-10_to_8_eV_of_the_Fermi_level_eV": -1.83, "work_function_eV": 5.86, "atoms_ang": ["Ti 0.000 0.000 2.000", "N 2.071 0.414 2.000", "N 0.000 0.000 4.112", "Ti 2.071 0.414 4.112", "Ti 0.000 0.000 6.240", "N 2.072 0.414 6.227", "N 0.001 0.000 8.343", "Ti 2.072 0.415 8.343", "Ti 0.001 0.001 10.463", "N 2.072 0.415 10.453", "N 0.001 0.001 12.570", "Ti 2.073 0.415 12.556", "Ti 0.002 0.001 14.644", "N 2.073 0.415 14.722", "Ti 2.073 0.415 16.862", "N 0.002 0.001 16.721", "Ir 0.002 0.001 18.737", "Ir 2.073 0.415 20.612", "Ir 4.145 0.830 22.141"]}}, "run_times": ["r²SCAN+rVV10 relaxation of a clean slab (16 atoms): 395 s on 16 vCPUs (Intel Xeon).", "r²SCAN+rVV10 relaxation of whole layers, with the search for lower states, in the DFT code, 8 runs (17 to 19 atoms): 244 to 2,443 s each on 16 vCPUs (AMD EPYC, Intel Xeon).", "r²SCAN+rVV10 relaxation of whole layers from a shifted start, with no symmetry, in the DFT code, 7 runs (17 to 19 atoms): 122 to 820 s each on 16 vCPUs (AMD EPYC, Intel Xeon).", "PBEsol relaxation of a clean slab (16 atoms): 13 s on 16 vCPUs (AMD EPYC).", "PBEsol relaxation of whole layers, with the search for lower states, in the DFT code, 3 runs (17 to 19 atoms): 139 to 211 s each on 16 vCPUs (AMD EPYC, Intel Xeon).", "PBEsol relaxation of whole layers from a shifted start, with no symmetry, in the DFT code, 3 runs (17 to 19 atoms): 60 to 166 s each on 16 vCPUs (AMD EPYC, Intel Xeon).", "rev-vdW-DF2 relaxation of a clean slab (16 atoms): 37 s on 16 vCPUs (Intel Xeon).", "rev-vdW-DF2 relaxation of whole layers, with the search for lower states, in the DFT code, 3 runs (17 to 19 atoms): 204 to 351 s each on 16 vCPUs (AMD EPYC, Intel Xeon).", "rev-vdW-DF2 relaxation of whole layers from a shifted start, with no symmetry, in the DFT code, 3 runs (17 to 19 atoms): 59 to 102 s each on 16 vCPUs (AMD EPYC, Intel Xeon).", "RPBE relaxation of a clean slab (16 atoms): 23 s on 16 vCPUs (AMD EPYC).", "RPBE relaxation of whole layers, with the search for lower states, in the DFT code, 3 runs (17 to 19 atoms): 253 to 397 s each on 16 vCPUs (AMD EPYC, Intel Xeon).", "RPBE relaxation of whole layers from a shifted start, with no symmetry, in the DFT code, 3 runs (17 to 19 atoms): 51 to 209 s each on 16 vCPUs (AMD EPYC, Intel Xeon).", "r²SCAN+rVV10 single point of a clean slab, with the search for lower states, in the DFT code (16 atoms): 308 s on 16 vCPUs (Intel Xeon).", "r²SCAN+rVV10 states of a free atom in the DFT code (1 atoms): 242 s on 8 vCPUs (AMD EPYC).", "r²SCAN+rVV10 relaxation of a bulk metal in the DFT code (1 atoms): 12 s on 8 vCPUs (AMD EPYC).", "PBEsol single point of a clean slab, with the search for lower states, in the DFT code (16 atoms): 175 s on 16 vCPUs (Intel Xeon).", "PBEsol states of a free atom in the DFT code (1 atoms): 33 s on 8 vCPUs (AMD EPYC).", "PBEsol relaxation of a bulk metal in the DFT code (1 atoms): 8 s on 8 vCPUs (AMD EPYC).", "rev-vdW-DF2 single point of a clean slab, with the search for lower states, in the DFT code (16 atoms): 163 s on 16 vCPUs (Intel Xeon).", "rev-vdW-DF2 states of a free atom in the DFT code (1 atoms): 81 s on 8 vCPUs (AMD EPYC).", "rev-vdW-DF2 relaxation of a bulk metal in the DFT code (1 atoms): 10 s on 8 vCPUs (AMD EPYC).", "RPBE single point of a clean slab, with the search for lower states, in the DFT code (16 atoms): 134 s on 16 vCPUs (AMD EPYC).", "RPBE states of a free atom in the DFT code (1 atoms): 68 s on 8 vCPUs (AMD EPYC).", "RPBE relaxation of a bulk metal in the DFT code (1 atoms): 8 s on 8 vCPUs (AMD EPYC)."]}